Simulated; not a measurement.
{"subject": "Segregation of Au to the Σ3 (112)[1-10] symmetric tilt boundary of Mo (bcc)", "series": ["Guests at the Σ3 (112)[1-10] symmetric tilt boundary of Mo (bcc), in which the guest changes", "Au at the grain boundaries of Mo (bcc), in which the boundary changes", "Au at the Σ3 (112)[1-10] symmetric tilt boundary of bcc metals, in which the host changes"], "method": "Plane-wave PAW r²SCAN, at a cutoff of 450 eV, with no spin–orbit coupling, zero-point energy or entropy. The periodic cell has 120 sites and one guest for every 0.73 nm² of the boundary, 8.9 Å from its images. Its size is fixed, and its second boundary, whose atoms are held, is 12.9 Å away. The learned potential PET-MAD proposed forms at the boundary from 18 starts. r²SCAN relaxed 3 of those forms, mostly the likeliest to be lowest. The perfect crystal, in a cell of 128 sites, was searched likewise. The starts had the guest both on sites and in holes, and an atom that it replaces goes to the perfect crystal. A guest beside a vacancy wasn't tried, and a large one may lie lower there. Relaxations ran to 0.015 eV/Å, looser than the program's default, on 6 k-points with a Gaussian smearing of 0.25 eV. Each energy is a single point on 30 k-points, at a smearing of 0.15 eV, with a search for lower electronic states, extrapolated to no smearing. In those the program solves a few k-points and interpolates to the rest, which isn't its default, and the search's trials take a coarser mesh. The other cells' meshes are about as dense. The other methods are such single points on r²SCAN's lowest structures, scaled to their own volume of Mo: PBEsol (330 eV, lengths × 0.9932) and RPBE (330 eV, lengths × 1.008). Neighbours are an element's atoms up to 1.25 times as far as its nearest. A segregation energy is a form's energy less that of the guest's lowest form in the perfect crystal, so a negative one means that the boundary binds it. Whether the guest would dissolve or precipitate isn't tested.", "known_errors": "In our tests on 14 cases in metals, twice the area moved the lowest segregation energy by 0.04 eV on average (6% of the mean size, and at most 0.20 eV), and the change in the work of separation by 0.05 eV on average (5% of the mean size, and at most 0.39 eV). Harder searches on other potentials found a form over 0.05 eV lower, in the bulk or at the boundary, in none of 40 random cases, and on the faces in 1 of 40.", "lab_check": "This sort missed its lab check, of segregation energies in metals. Differences between guests' enthalpies in one metal were off by 0.43 eV, or 139% of their measured size. The median of three of our higher-energy boundaries stood for a polycrystal. Ours is the lowest site's energy at 0 K, while a measurement is made hot, and averages over many sites.", "clean_boundary": {"method": "r²SCAN", "crystal": "bcc", "sigma": 3, "disorientation_deg": 60.0, "energy_J_m2": 0.627, "excess_volume_A": 0.07, "work_of_separation_J_m2": 5.64, "roomiest_hole_radius_A": 1.95, "roomiest_hole_radius_in_the_bulk_A": 1.76, "repeat_in_coincidence_cells": 1, "found_by": "A search of 3,682 trials on interatomic potentials, ranked by the learned PET-MAD, varied the grains' slide, the boundary's number of atoms and its repeat, at the crystal's composition. r²SCAN relaxed the lowest candidates, and this is the lowest of those that ended soundly, or the simplest that ties with it."}, "in_the_perfect_crystal": [{"form": "in place of Mo", "r²SCAN": {"site_without_the_guest": {"neighbours": "14 Mo at a mean 2.91 Å", "Voronoi_volume_A3": 15.6}, "guest_to_neighbours_A": {"Mo": [2.8, 2.8, 2.8, 2.8, 2.8, 2.8, 2.8, 2.8, 3.11, 3.11, 3.11, 3.11, 3.11, 3.11]}, "guest_Voronoi_volume_A3": 16.3, "largest_move_of_the_host_A": 0.07, "guest_Bader_charge_e": -1.15}}], "at_the_boundary": [{"form": "in place of Mo, 1.4 Å from the plane", "such_places_per_nm2": 16.45, "r²SCAN": {"site_without_the_guest": {"neighbours": "13 Mo at a mean 2.89 Å", "Voronoi_volume_A3": 15.9}, "guest_to_neighbours_A": {"Mo": [2.71, 2.76, 2.76, 2.78, 2.79, 2.82, 2.85, 2.85, 3.06, 3.09, 3.09, 3.12, 3.12]}, "guest_Voronoi_volume_A3": 16.5, "largest_move_of_the_host_A": 0.13, "guest_Bader_charge_e": -1.15, "segregation_energy_eV": -0.54}}, {"form": "in place of Mo, on the plane (the roomiest site)", "such_places_per_nm2": 8.22, "r²SCAN": {"site_without_the_guest": {"neighbours": "14 Mo at a mean 2.94 Å", "Voronoi_volume_A3": 16.2}, "guest_to_neighbours_A": {"Mo": [2.78, 2.78, 2.78, 2.83, 2.83, 2.83, 2.84, 2.89, 3.07, 3.08, 3.08, 3.08, 3.23, 3.24]}, "guest_Voronoi_volume_A3": 16.7, "largest_move_of_the_host_A": 0.17, "guest_Bader_charge_e": -1.16, "segregation_energy_eV": -0.47}}, {"form": "in place of Mo, 2.6 Å from the plane (the tightest site)", "such_places_per_nm2": 16.45, "r²SCAN": {"site_without_the_guest": {"neighbours": "14 Mo at a mean 2.91 Å", "Voronoi_volume_A3": 15.6}, "guest_to_neighbours_A": {"Mo": [2.77, 2.78, 2.78, 2.8, 2.8, 2.8, 2.81, 2.82, 3.06, 3.06, 3.12, 3.12, 3.12, 3.18]}, "guest_Voronoi_volume_A3": 16.4, "largest_move_of_the_host_A": 0.09, "guest_Bader_charge_e": -1.15, "segregation_energy_eV": -0.07}}], "lowest_form": {"segregation_energy_eV": {"r²SCAN": -0.54, "PBEsol": -0.52, "RPBE": -0.5}, "agreement": "The methods agree on the sign. In r²SCAN, PBEsol and RPBE the boundary binds the guest. They span 0.04 eV, or 7% of the largest."}, "cohesion": {"method": "The cell is parted at the weakest cut that was found for the clean boundary (others may be as weak) by 13 Å of vacuum, with a dipole correction, and relaxed. The change in the work of separation is the guest's energy on the faces less that in its lowest form at the boundary (Rice and Wang's measure), so a positive one strengthens it and a negative one embrittles it. This is ideal brittle parting, with no plasticity, and it matters only as far as the guest gathers there. r²SCAN relaxed 2 of the potential's forms on the faces.", "lab_check": "This sort passed its lab check, of the sign of a guest's effect on cohesion in metals. Most of those measurements are loose, and the size of the change is unchecked.", "with_the_guest_in_its_lowest_form_on_or_just_under_either_face": {"form": "added, 1.4 Å beyond the outermost plane of a face", "r²SCAN": {"guest_to_neighbours_A": {"Mo": [2.68, 2.85, 2.85, 3.07, 3.08, 3.18]}, "largest_move_of_the_host_A": 0.08, "guest_Bader_charge_e": -0.72, "change_in_work_function_eV": 0.22, "segregation_energy_eV": -2.1}, "change_in_work_of_separation_eV_per_guest": {"r²SCAN": -1.57, "PBEsol": -1.43, "RPBE": -1.72}, "at_this_coverage": {"r²SCAN": {"J_m2": -0.34, "percent_of_the_clean_work": -6.1}}, "agreement": "The methods agree on the sign. In r²SCAN, PBEsol and RPBE it lowers the work of separation of the boundary. They span 0.29 eV, or 17% of the largest."}, "with_the_guest_left_where_that_cut_finds_it": {"form": "in place of Mo, 0.2 Å beyond the outermost plane of a face", "r²SCAN": {"site_without_the_guest": {"neighbours": "8 Mo at a mean 2.80 Å"}, "guest_to_neighbours_A": {"Mo": [2.74, 2.78, 2.83, 2.83, 2.88, 3.03, 3.03, 3.26]}, "largest_move_of_the_host_A": 0.16, "guest_Bader_charge_e": -0.95, "change_in_work_function_eV": 0.16, "segregation_energy_eV": -1.85}, "change_in_work_of_separation_eV_per_guest": {"r²SCAN": -1.32, "PBEsol": -1.27, "RPBE": -1.38}, "at_this_coverage": {"r²SCAN": {"J_m2": -0.29, "percent_of_the_clean_work": -5.1}}, "agreement": "The methods agree on the sign. In r²SCAN, PBEsol and RPBE it lowers the work of this parting, which isn't the easiest. They span 0.11 eV, or 8% of the largest."}}, "structure": {"about": "The lowest form at the boundary, relaxed in r²SCAN, in Å, from the guest outwards. The boundary is normal to z.", "cell": [[8.912, 0.0, 0.0], [4.456, 8.186, 0.0], [0.0, 0.0, 25.87]], "atoms": "Au 0.00 0.00 0.00; Mo 0.00 -0.11 2.71; Mo -2.27 0.90 -1.28; Mo 2.27 0.90 -1.28; Mo 0.00 -0.97 -2.61; Mo 0.00 2.79 0.00; Mo 0.00 -2.82 0.02; Mo 2.25 -1.05 1.40; Mo -2.25 -1.05 1.40; Mo 0.00 1.76 -2.51; Mo -2.19 1.72 1.32; Mo 2.19 1.72 1.33; Mo 2.19 -1.84 -1.23; Mo -2.19 -1.85 -1.23; Mo 0.00 2.63 2.73; Mo 0.00 -2.84 2.73; Mo -2.22 3.61 -1.26; Mo 2.23 3.60 -1.26; Mo -2.23 -0.04 -3.83; Mo 2.24 -0.04 -3.83; Mo -4.46 -0.02 -0.03; Mo 0.00 -3.68 -2.54; Mo 2.23 -3.74 1.38; Mo -2.23 -3.74 1.38; Mo -2.22 0.80 3.97; Mo 2.22 0.80 3.97; Mo 2.23 -1.93 3.96; Mo -2.23 -1.93 3.96; Mo -2.22 2.69 -3.83; Mo 2.22 2.70 -3.83; Mo 0.00 0.87 -5.12; Mo -4.46 -0.12 2.69; Mo 4.46 2.69 0.01; Mo -4.45 -0.94 -2.54; Mo -4.46 -2.71 0.01; Mo -2.23 -2.77 -3.82; Mo 2.24 -2.77 -3.83; Mo 0.00 -1.02 5.26; Mo 4.46 1.80 -2.57; Mo 0.00 -1.87 -5.12; Mo 0.00 1.72 5.25; Mo -2.23 3.52 3.97; Mo 2.23 3.52 3.97; Mo 4.46 2.60 2.70; Mo -4.46 -2.85 2.72; Mo 0.00 3.58 -5.10; Mo -4.45 -3.64 -2.53; Mo 0.00 -3.74 5.25; Mo 4.46 0.86 -5.11; Mo -2.23 -0.97 -6.40; Mo 2.23 -0.97 -6.40; Mo -2.23 -0.10 6.53; Mo 2.23 -0.10 6.53; Mo -4.45 -1.00 5.25; Mo -2.22 1.76 -6.41; Mo 2.23 1.76 -6.41; Mo -4.45 -1.87 -5.12; Mo 4.46 1.71 5.24; Mo -2.23 2.63 6.54; Mo 2.23 2.63 6.54; Mo -2.23 -2.83 6.53; Mo 2.23 -2.83 6.53; Mo 4.46 3.59 -5.12; Mo 0.00 -0.07 -7.68; Mo -2.22 -3.69 -6.41; Mo 2.23 -3.69 -6.41; Mo -4.45 -3.74 5.26; Mo 0.00 0.81 7.82; Mo 0.00 -1.91 7.82; Mo 0.01 2.66 -7.69; Mo 0.00 -2.80 -7.69; Mo 0.00 3.54 7.82; Mo -4.45 -0.07 -7.69; Mo 4.46 0.82 7.82; Mo -4.45 -1.91 7.82; Mo 4.46 2.66 -7.69; Mo -2.22 0.85 -8.97; Mo 2.23 0.85 -8.97; Mo -4.45 -2.80 -7.68; Mo -2.22 -1.00 9.11; Mo -2.22 -1.88 -8.98; Mo 2.23 -1.00 9.11; Mo 2.24 -1.88 -8.97; Mo -2.22 1.73 9.11; Mo 2.23 1.73 9.11; Mo 4.46 3.54 7.82; Mo -2.22 3.58 -8.97; Mo 2.23 3.58 -8.97; Mo -2.22 -3.73 9.11; Mo 2.23 -3.73 9.11; Mo 0.01 -0.98 -10.23; Mo 0.01 1.75 -10.23; Mo 0.01 -0.09 10.39; Mo 0.00 2.64 10.39; Mo 0.01 -2.82 10.39; Mo 0.01 -3.71 -10.23; Mo -4.45 -0.98 -10.23; Mo 4.46 1.75 -10.23; Mo -4.45 -0.09 10.39; Mo 4.46 2.64 10.39; Mo -4.45 -2.82 10.39; Mo -4.45 -3.71 -10.23; Mo -2.22 -0.06 -11.58; Mo 2.24 -0.06 -11.58; Mo -2.22 0.84 11.68; Mo 2.23 0.84 11.68; Mo -2.22 -1.89 11.68; Mo 2.23 -1.89 11.68; Mo -2.22 2.67 -11.58; Mo 2.24 2.67 -11.58; Mo -2.22 -2.79 -11.58; Mo 2.24 -2.79 -11.58; Mo -2.22 3.57 11.68; Mo 2.24 3.57 11.68; Mo 0.01 -0.98 12.93; Mo 0.01 1.75 12.93; Mo 0.01 -3.71 12.93; Mo -4.45 -0.98 12.93; Mo 4.46 1.75 12.93; Mo -4.45 -3.71 12.93"}, "run_times": ["relaxations with the learned potential PET-MAD, which propose the guest's sites, 3 runs (120 to 128 atoms): 82 to 91 s each on 16 vCPUs (AMD EPYC, Intel Xeon).", "r²SCAN relaxation, 9 runs (120 to 129 atoms): 177 to 1,523 s each on 8 vCPUs (AMD EPYC, AMD EPYC 9755, Intel Xeon).", "r²SCAN single point, with a search for lower electronic states, in the DFT code, 6 runs (120 to 128 atoms): 340 to 716 s each on 16 vCPUs (AMD EPYC, Intel Xeon).", "PBEsol stresses of the perfect crystal, for its lattice, in the DFT code (1 atoms): 5 s on 16 vCPUs (AMD EPYC).", "PBEsol single point, with a search for lower electronic states, in the DFT code, 3 runs (120 to 128 atoms): 32 to 55 s each on one H100.", "PBEsol single point, with a search for lower electronic states, in the DFT code, 3 runs (120 to 128 atoms): 20 to 25 s each on one H200.", "RPBE stresses of the perfect crystal, for its lattice, in the DFT code (1 atoms): 4 s on 16 vCPUs (AMD EPYC).", "RPBE single point, with a search for lower electronic states, in the DFT code, 4 runs (120 to 128 atoms): 17 to 39 s each on one H100.", "PBEsol single point, with a search for lower electronic states, in the DFT code (120 atoms): 309 s on 16 vCPUs (Intel Xeon).", "RPBE single point, with a search for lower electronic states, in the DFT code (120 atoms): 258 s on 16 vCPUs (AMD EPYC).", "RPBE single point, with a search for lower electronic states, in the DFT code, 2 runs (120 atoms): 22 to 36 s each on one H200.", "r²SCAN relaxation, in which at least one calculation stopped for want of memory, 4 runs: 344 to 1,079 s each on 8 vCPUs (AMD EPYC, Intel Xeon).", "r²SCAN relaxation, 4 runs (120 to 121 atoms): 177 to 1,376 s each on 16 vCPUs (AMD EPYC, Intel Xeon).", "r²SCAN single point, with a search for lower electronic states, in the DFT code (120 atoms): 69 s on one H200.", "r²SCAN single point, with a search for lower electronic states, in the DFT code, 2 runs (120 to 121 atoms): 80 to 89 s each on one H100."]}